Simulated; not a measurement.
{"formula": "Ba3Pd4Al4", "space_group": "Immm", "property": "orbital make-up of the electronic states", "method": {"name": "r²SCAN, with Löwdin's projections of the states", "program": "our DFT code", "known_error": "In our tests on 61 crystals, our DFT code and VASP agreed within 0.05 eV on a centre and 1 point on a share nine times in ten, but another choice of orbitals often changes a share by 10 to 60% of itself, and typically moves a centre by 0.1 eV, or by 0.3 for an early metal's d and 0.7 for a metal's p."}, "notes": ["Our DFT code projects the states on free atoms' orbitals, made orthogonal by Löwdin's method, and our own script averages over energy, so counts and shares are approximate.", "A shell's centre is the mean energy of the middle 80% of its filled states, over all its element's atoms, and its marks are the means around their 10% and 90% points. Its count includes its share of the bonds, so a formally empty shell has one too.", "Energies are from the Fermi level, and states are counted down to −12 eV, or −17 for Ba 5p and Al 3p. A shell may have gaps between its marks, so its centre is a mean and needn't be a level. Weight in a distant band can pull a mark far out, and the centre too.", "Densities of states are of both spins, and are converged to about 5%, except beside narrow peaks and in dips. Those at the Fermi level are averaged over about 0.1 eV, so beside a steep edge they take in its tail.", "The rest of the states lies in shells that aren't named, such as most elements' outer s, or in no orbital, as between the atoms. Most metals' empty p shells aren't projected on, so their neighbours' counts and shares take in part of that weight.", "The empty d shell of Ba is projected on for the shares, and not for the counts.", "The d shell of Ba is wide enough to take in part of the neighbours' states, so its weight at the Fermi level can be too high.", "These states are calculated without spin–orbit coupling, which would split Ba 5p."], "caution": "The crystal's structure or ground state is in some doubt; see the notes after the results.", "structure": {"cell": {"a": 4.411, "b": 7.681, "c": 14.763}, "sites": [["Ba", "2a", 0, 0, 0], ["Ba", "4j", 0.5, 0, 0.3869], ["Pd", "4h", 0, 0.2307, 0.5], ["Pd", "4i", 0, 0, 0.2214], ["Al", "8l", 0, 0.3113, 0.3162]], "relaxed_in": "r²SCAN", "starting_structure": "a guess, made by putting other elements into a known structure and scaling its cell"}, "values": {"filled_shells": {"Ba 5p": {"electrons_per_atom": 5.9, "centre_eV": -13.4, "lower_mark_eV": -14.1, "upper_mark_eV": -11.9}, "Pd 4d": {"electrons_per_atom": 9.5, "centre_eV": -3.0, "lower_mark_eV": -4.0, "upper_mark_eV": -2.2}, "Al 3p": {"electrons_per_atom": 2.3, "centre_eV": -2.39, "lower_mark_eV": -6.7, "upper_mark_eV": -0.3}}, "states_at_the_fermi_level_per_eV_per_atom": 0.34, "mean_states_per_eV_per_atom_in_ranges_from_the_fermi_level": {"−1.5 to 0 eV": 0.45, "−0.3 to 0 eV": 0.41, "0 to 0.3 eV": 0.38, "0 to 1.5 eV": 0.38}, "shares_at_the_fermi_level_percent": {"Al 3p": 52, "Ba 5d": 22, "Pd 4d": 11, "the rest": 15}, "states_at_the_fermi_level_per_eV_per_atom_of_its_element": {"Ba 5d": 0.28, "Pd 4d": 0.11, "Al 3p": 0.49}}, "ground_state": {"method": "r²SCAN", "program": "our DFT code", "energy_above_hull_meV_per_atom": 94, "magnetic_order": "none"}, "notes_on_the_results": {"notes": ["Within 1.5 eV of the Fermi level the density of states, per eV and atom and averaged over about 0.1 eV, is highest (0.59) at −0.45 eV. Within 1.5 eV of the Fermi level it is lowest (0.32) at +1.15 eV.", "The remaining notes are on the crystal's structure and ground state.", "Another structure of this formula, one built by analogy with a form of Ba₃Pt₄Al₄, in space group Cmcm, lies 90 meV per atom below the crystal."]}, "run_times": {"this_property": ["Our DFT code, r²SCAN single point with density of states, 2 runs (11 atoms, 9×9×9 k-mesh, 16×16×16 k-mesh for the density of states): 67 to 89 s each on 16 vCPUs.", "Of these, the runs added for the analysis of the shells (methods run: r²SCAN) used 24 vCPU-minutes.", "Of these, the runs added for the analysis of the Fermi level (methods run: r²SCAN) used 18 vCPU-minutes.", "A calculation may also rest on runs that weren't added for it."]}}